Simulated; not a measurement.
{"material": "Fm-3m Ir(111) on Cmcm Al₂TiO₅(010)", "family": "metals on semiconductors and insulators", "design": {"substrate": "Al2TiO5", "film": "Ir", "fit": 1}, "method": "One abrupt interface between two stoichiometric slabs in vacuum, at 0 K, with the film strained to the substrate. Indices are on the axes of each space group's standard setting. Each crystal was relaxed beforehand in r²SCAN+rVV10 in VASP. The learned potential PET-MAD ranked its faces and endings, and with D3 chose the arrangement, and but for magnetic metals and some other magnets set the film's thinning and inner displacements and each slab's far face, which DFT holds as they are. r²SCAN+rVV10 in our DFT code (PAW, 480 eV, dipole correction) relaxed up to 6 Å on each side of the interface, and the same atoms of each slab alone, for up to three pairs of endings. The values are those of the pair with the highest work of separation less the cost of its two cuts, which is the potential's less what the bare slabs gain in DFT. Band edges are those of the unstrained bulk crystals in HSE06, plus any spin–orbit shift from r²SCAN in VASP, lined up by the atoms' potentials in each slab's middle, and followed to the interface along any field there.", "check_against_measurements": {"summary": "The barriers were compared with published measurements on 249 pairs, whatever face was measured and with a pair's two barriers related by its measured gap, and were 0.45 eV off for electrons and 0.53 for holes (root mean square), with the largest misses on wide gaps. Their differences between two substrates under one metal beat predicting none, though for electrons only narrowly without the gaps of over 5 eV, but those between two metals on one substrate didn't: they were 0.44 eV off against 0.38, though 70% of those measured at 0.2 eV or more had the right sign. The works were compared with those of 62 pairs, mostly from liquid drops on ceramics or glass and then raised by 28% (the median by which the solid metals' calculated surface energies exceed their liquids' measured surface tensions), and were 0.76 J/m² too high on average, most of all on nitrides, SiC and diamond, and their differences were worse than predicting none (1.04 against 0.54 J/m²). The dipole is unchecked. Where two metals' barriers were calculated to differ by 0.65 eV or more, the measured difference was typically a third of that, so a ranking of metals is the calculation's, and may not hold in real contacts. The 25 electron barriers that were calculated at 0.6 eV or less, with 1.5 eV or more for holes, were 0.5 eV too low on average. About a fifth of the library was added after this comparison: most of its magnets, ordered alloys and semimetals, every crystal of over 24 atoms, and those with Pr, Nd or a noble gas. Eleven electron barriers with those metals, seven of them Cr's, were then 0.77 eV off, or 0.43 without Cr on BN, which was 2.2 eV too low. Three more were stopped unfinished.", "properties": {"electron barrier": {"bar": "missed, with an error in a change of substrate of 0.63 eV, against a bar of 0.40 and 1.31 for predicting no change", "least_change_taken_as_resolved": "0.65 eV"}, "hole barrier": {"bar": "missed, with an error in a change of substrate of 0.80 eV, against a bar of 0.40 and 1.71 for predicting no change", "least_change_taken_as_resolved": "0.8 eV"}}, "failed": {"a barrier's change between two metals on one substrate": "an error of 0.44 eV, against a bar of 0.40 and 0.38 for predicting no change", "work of separation": "an error in a change of 1.04 J/m², against a bar of 0.45 and 0.54 for predicting no change"}}, "known_limit": "Against measurements of liquid metals on crystals with a gap, this method's works of separation did worse than predicting no change. They are those of ideal, clean faces, and can be many times the measured ones, above all on diamond, SiC and nitrides. Our DFT code often warns that a k-mesh, which is shifted off Γ, lacks the crystal's symmetry. For 107 bulk crystals with that warning, the HSE06 gaps were within 0.1 eV of VASP's. Its effect on the slabs is untested.", "warnings": ["Nothing tests how far the two crystals would react in time, or whether this interface could be grown. Other faces, endings or oxygen contents can give very different values."], "substrate": {"formula": "Al2TiO5", "space_group": "Cmcm", "lattice_lengths_A": [3.59, 9.327, 9.641], "face": "(010)", "cells_in_the_ending": 1, "outer_planes_before_relaxing": "O₂, Al₂ at 0.9 Å, TiO₂ at 1.3 Å, O₂ at 1.9 Å", "on_the_relaxed_bare_face": "each element's outermost atom lies at a depth of 0.0 Å for O, 1.0 Å for Ti and 1.1 Å for Al", "hse06_gap_eV": 4.72, "r2scan_rvv10_gap_without_spin_orbit_coupling_eV": 3.43, "spin_orbit_coupling_included": false, "bare_ionisation_energy_eV": 9.01, "bare_electron_affinity_eV": 4.29}, "film": {"formula": "Ir", "space_group": "Fm-3m", "lattice_lengths_A": [3.833, 3.833, 3.833], "face": "(111)", "cells_in_the_ending": 1, "outer_planes_before_relaxing": "Ir, Ir at 2.2 Å", "note": "The lattice lengths are the unstrained crystal's, and the bare levels the strained film's.", "bare_work_function_eV": 5.63}, "fit": "11 cells of Ir(111) on 2 of Al₂TiO₅(010), with [2-31] along [100], in 69.2 Å² and 194 atoms; the film is strained by +2.2% and −3.2% in the plane and +0.3% along its normal", "values": {"electron_barrier_eV": 1.28, "hole_barrier_eV": 3.45, "work_of_separation_J_per_m2": 1.21, "shortest_distance_across_A": 2.03, "interface_dipole_eV": 0.07}, "standard_errors": {}, "definitions": {"electron_barrier_eV": "The substrate's conduction edge less the Fermi level.", "hole_barrier_eV": "The Fermi level less the substrate's valence edge.", "work_of_separation_J_per_m2": "The energy to part the interface into two relaxed slabs, with the film still strained.", "shortest_distance_across_A": "The shortest distance between an atom of the substrate and one of the film.", "interface_dipole_eV": "How far joining raises the film's levels against the substrate's, from where a common vacuum level puts them."}, "search": ["the learned potential PET-MAD, with D3's dispersion, relaxed 32 placings, and has a work of separation of 1.34 J/m² for this one", "Al₂TiO₅ ends, before relaxing and in one cell of its face, in O₂, Al₂ at 0.9 Å, TiO₂ at 1.3 Å, O₂ at 1.9 Å"], "other_endings": [], "bonding": "shortest distance across 2.03 Å (Ir–O, the film's atom first); contacts within 1.17 times their covalent radii and 0.7 Å of both atoms' shortest: Ir–O 5.8 per nm² at 2.03–2.07 Å, Ir–Al 4.3 per nm² at 2.62–3.01 Å", "structure": {"cell_A": [[7.18, 0.0, 0.0], [0.0, 9.641, 0.0], [0.0, 0.0, 44.8]], "symbols": "O O Al Al Ti O O O O O O Ti Al Al O O O O Al Al Ti O O O O O O Ti Al Al O O O O Al Al Ti O O O O O O Ti Al Al O O O O Al Al Ti O O O O O O Ti Al Al O O O O Al Al Ti O O O O O O Ti Al Al O O O O Al Al Ti O O O O O O Ti Al Al O O O O Al Al Ti O O O O O O Ti Al Al O O O O Al Al Ti O O O O O O Ti Al Al O O Ir Ir Ir Ir Ir Ir Ir Ir Ir Ir Ir Ir Ir Ir Ir Ir Ir Ir Ir Ir Ir Ir Ir Ir Ir Ir Ir Ir Ir Ir Ir Ir Ir Ir Ir Ir Ir Ir Ir Ir Ir Ir Ir Ir Ir Ir Ir Ir Ir Ir Ir Ir Ir Ir Ir Ir Ir Ir Ir Ir Ir Ir Ir Ir Ir Ir", "substrate_atoms": 128, "positions_from_the_learned_potential_A": [[3.59, 3.85, 7.02], [3.59, 0.97, 7.02], [3.59, 9.21, 8.1], [3.59, 5.26, 8.09], [7.18, 2.41, 8.04], [1.79, 5.52, 8.29], [1.79, 8.95, 8.29], [7.18, 7.23, 8.74], [1.79, 2.41, 8.98], [3.59, 4.2, 9.6], [3.59, 0.62, 9.6], [1.79, 7.23, 9.56], [1.79, 0.65, 9.97], [1.79, 4.17, 9.97], [1.79, 5.93, 10.83], [1.79, 8.53, 10.84], [1.79, 3.68, 11.71], [1.79, 1.14, 11.71], [1.8, 9.1, 12.58], [1.8, 5.36, 12.58], [1.8, 2.41, 13.0], [0.0, 5.46, 13.02], [0.0, 9.0, 13.02], [1.8, 7.23, 13.46], [0.0, 2.41, 13.75], [1.8, 4.18, 14.19], [1.8, 0.64, 14.19], [0.0, 7.23, 14.21], [0.0, 0.54, 14.63], [0.0, 4.28, 14.63], [0.0, 5.95, 15.52], [0.0, 8.51, 15.52], [3.59, 3.69, 16.35], [3.59, 1.13, 16.35], [3.59, 9.1, 17.25], [3.59, 5.36, 17.25], [0.0, 2.41, 17.66], [1.8, 5.46, 17.68], [1.8, 9.0, 17.68], [0.0, 7.23, 18.12], [1.8, 2.41, 18.41], [3.59, 4.18, 18.85], [3.59, 0.64, 18.85], [1.8, 7.23, 18.87], [1.8, 0.54, 19.29], [1.8, 4.28, 19.29], [1.81, 5.95, 20.19], [1.79, 8.51, 20.19], [1.81, 3.7, 21.05], [1.78, 1.12, 21.05], [1.79, 9.09, 21.91], [1.81, 5.38, 21.9], [1.8, 2.41, 22.31], [7.17, 5.4, 22.32], [7.17, 9.01, 22.37], [1.8, 7.23, 22.78], [3.58, 2.4, 23.1], [1.83, 4.19, 23.59], [1.76, 0.63, 23.6], [7.16, 7.17, 23.48], [7.15, 0.47, 23.99], [0.02, 4.23, 23.89], [7.17, 5.82, 24.75], [6.93, 8.44, 24.79], [7.18, 3.85, 7.02], [7.18, 0.97, 7.02], [7.18, 9.21, 8.1], [7.18, 5.26, 8.09], [3.59, 2.41, 8.04], [5.38, 5.52, 8.29], [5.38, 8.95, 8.29], [3.59, 7.23, 8.74], [5.38, 2.41, 8.98], [7.18, 4.2, 9.6], [7.18, 0.62, 9.6], [5.38, 7.23, 9.56], [5.38, 0.65, 9.97], [5.38, 4.17, 9.97], [5.38, 5.93, 10.83], [5.38, 8.53, 10.84], [5.38, 3.68, 11.71], [5.38, 1.14, 11.71], [5.39, 9.1, 12.58], [5.39, 5.36, 12.58], [5.39, 2.41, 13.0], [3.59, 5.46, 13.02], [3.59, 9.0, 13.02], [5.39, 7.23, 13.46], [3.59, 2.41, 13.75], [5.39, 4.18, 14.19], [5.39, 0.64, 14.19], [3.59, 7.23, 14.21], [3.59, 0.54, 14.63], [3.59, 4.28, 14.63], [3.59, 5.95, 15.52], [3.59, 8.51, 15.52], [7.18, 3.69, 16.35], [7.18, 1.13, 16.35], [7.18, 9.1, 17.25], [7.18, 5.36, 17.25], [3.59, 2.41, 17.66], [5.39, 5.46, 17.68], [5.39, 9.0, 17.68], [3.59, 7.23, 18.12], [5.39, 2.41, 18.41], [7.18, 4.18, 18.85], [7.18, 0.64, 18.85], [5.39, 7.23, 18.87], [5.39, 0.54, 19.29], [5.39, 4.28, 19.29], [5.38, 5.94, 20.17], [5.39, 8.52, 20.18], [5.36, 3.7, 21.05], [5.4, 1.12, 21.05], [5.38, 9.08, 21.89], [5.37, 5.39, 21.88], [5.38, 2.41, 22.33], [3.6, 5.45, 22.38], [3.6, 9.05, 22.35], [5.39, 7.22, 22.67], [0.02, 2.45, 23.09], [5.39, 4.1, 23.61], [5.39, 0.72, 23.61], [3.62, 7.28, 23.49], [3.58, 0.64, 24.01], [3.62, 4.32, 24.0], [3.86, 6.0, 24.8], [3.65, 8.62, 24.77], [4.95, 7.68, 37.78], [6.03, 6.53, 35.62], [4.5, 6.27, 33.41], [4.94, 7.74, 31.16], [5.99, 6.6, 28.9], [4.46, 6.27, 26.78], [6.91, 9.43, 37.78], [0.81, 8.29, 35.62], [6.46, 8.02, 33.41], [6.89, 9.49, 31.18], [0.77, 8.35, 29.01], [6.47, 8.11, 26.79], [2.34, 8.55, 37.78], [3.42, 7.41, 35.62], [1.89, 7.14, 33.41], [2.32, 8.62, 31.16], [3.42, 7.46, 28.98], [1.86, 7.2, 26.9], [6.26, 2.42, 37.78], [0.16, 1.27, 35.62], [5.8, 1.01, 33.41], [6.24, 2.48, 31.18], [0.13, 1.34, 29.0], [5.8, 1.09, 26.79], [1.69, 1.54, 37.78], [2.77, 0.4, 35.62], [1.23, 0.13, 33.41], [1.66, 1.62, 31.17], [2.77, 0.47, 28.96], [1.22, 0.25, 26.85], [4.3, 0.66, 37.78], [5.38, 9.16, 35.62], [3.85, 8.89, 33.41], [4.28, 0.73, 31.17], [5.33, 9.23, 28.94], [3.82, 8.92, 26.77], [5.61, 5.05, 37.78], [6.69, 3.9, 35.62], [5.15, 3.64, 33.41], [5.59, 5.11, 31.16], [6.68, 3.96, 28.93], [5.12, 3.64, 26.79], [1.04, 4.17, 37.78], [2.12, 3.03, 35.62], [0.58, 2.76, 33.41], [1.0, 4.24, 31.18], [2.09, 3.07, 28.98], [0.57, 2.8, 26.69], [3.65, 3.29, 37.78], [4.73, 2.15, 35.62], [3.19, 1.88, 33.41], [3.62, 3.36, 31.17], [4.7, 2.22, 29.0], [3.21, 1.9, 26.52], [0.38, 6.8, 37.78], [1.46, 5.66, 35.62], [7.11, 5.39, 33.41], [0.36, 6.87, 31.19], [1.43, 5.71, 28.99], [7.11, 5.44, 26.74], [2.99, 5.92, 37.78], [4.08, 4.78, 35.62], [2.54, 4.51, 33.41], [2.98, 5.98, 31.17], [4.06, 4.82, 28.97], [2.54, 4.47, 26.81]], "relaxed_positions_A": [[3.59, 3.85, 7.02], [3.59, 0.97, 7.02], [3.59, 9.21, 8.1], [3.59, 5.26, 8.09], [7.18, 2.41, 8.04], [1.79, 5.52, 8.29], [1.79, 8.95, 8.29], [7.18, 7.23, 8.74], [1.79, 2.41, 8.98], [3.59, 4.2, 9.6], [3.59, 0.62, 9.6], [1.79, 7.23, 9.56], [1.79, 0.65, 9.97], [1.79, 4.17, 9.97], [1.79, 5.93, 10.83], [1.79, 8.53, 10.84], [1.79, 3.68, 11.71], [1.79, 1.14, 11.71], [1.8, 9.1, 12.58], [1.8, 5.36, 12.58], [1.8, 2.41, 13.0], [0.0, 5.46, 13.02], [0.0, 9.0, 13.02], [1.8, 7.23, 13.46], [0.0, 2.41, 13.75], [1.8, 4.18, 14.19], [1.8, 0.64, 14.19], [0.0, 7.23, 14.21], [0.0, 0.54, 14.63], [0.0, 4.28, 14.63], [0.0, 5.95, 15.52], [0.0, 8.51, 15.52], [3.59, 3.69, 16.35], [3.59, 1.13, 16.35], [3.59, 9.1, 17.25], [3.59, 5.36, 17.25], [0.0, 2.41, 17.66], [1.8, 5.46, 17.68], [1.8, 9.0, 17.68], [0.0, 7.23, 18.12], [1.8, 2.41, 18.41], [3.59, 4.18, 18.85], [3.59, 0.64, 18.85], [1.8, 7.23, 18.87], [1.8, 0.54, 19.29], [1.8, 4.28, 19.29], [1.81, 5.94, 20.19], [1.75, 8.51, 20.18], [1.81, 3.69, 21.03], [1.81, 1.13, 21.03], [1.81, 9.1, 21.91], [1.81, 5.36, 21.92], [1.81, 2.4, 22.33], [7.18, 5.39, 22.32], [7.17, 9.04, 22.37], [1.78, 7.22, 22.77], [3.57, 2.43, 23.12], [1.83, 4.2, 23.57], [1.8, 0.62, 23.56], [7.15, 7.17, 23.46], [7.15, 0.47, 23.98], [0.03, 4.19, 23.99], [7.15, 5.83, 24.75], [6.9, 8.43, 24.77], [7.18, 3.85, 7.02], [7.18, 0.97, 7.02], [7.18, 9.21, 8.1], [7.18, 5.26, 8.09], [3.59, 2.41, 8.04], [5.38, 5.52, 8.29], [5.38, 8.95, 8.29], [3.59, 7.23, 8.74], [5.38, 2.41, 8.98], [7.18, 4.2, 9.6], [7.18, 0.62, 9.6], [5.38, 7.23, 9.56], [5.38, 0.65, 9.97], [5.38, 4.17, 9.97], [5.38, 5.93, 10.83], [5.38, 8.53, 10.84], [5.38, 3.68, 11.71], [5.38, 1.14, 11.71], [5.39, 9.1, 12.58], [5.39, 5.36, 12.58], [5.39, 2.41, 13.0], [3.59, 5.46, 13.02], [3.59, 9.0, 13.02], [5.39, 7.23, 13.46], [3.59, 2.41, 13.75], [5.39, 4.18, 14.19], [5.39, 0.64, 14.19], [3.59, 7.23, 14.21], [3.59, 0.54, 14.63], [3.59, 4.28, 14.63], [3.59, 5.95, 15.52], [3.59, 8.51, 15.52], [7.18, 3.69, 16.35], [7.18, 1.13, 16.35], [7.18, 9.1, 17.25], [7.18, 5.36, 17.25], [3.59, 2.41, 17.66], [5.39, 5.46, 17.68], [5.39, 9.0, 17.68], [3.59, 7.23, 18.12], [5.39, 2.41, 18.41], [7.18, 4.18, 18.85], [7.18, 0.64, 18.85], [5.39, 7.23, 18.87], [5.39, 0.54, 19.29], [5.39, 4.28, 19.29], [5.38, 5.94, 20.17], [5.43, 8.52, 20.16], [5.36, 3.69, 21.03], [5.38, 1.13, 21.03], [5.38, 9.09, 21.88], [5.39, 5.36, 21.88], [5.37, 2.4, 22.35], [3.6, 5.45, 22.37], [3.6, 8.91, 22.2], [5.41, 7.22, 22.64], [0.02, 2.41, 23.1], [5.4, 4.11, 23.58], [5.34, 0.71, 23.57], [3.62, 7.33, 23.43], [3.56, 0.78, 24.23], [3.63, 4.38, 24.01], [3.91, 6.06, 24.77], [3.65, 8.66, 24.72], [4.95, 7.68, 37.73], [6.03, 6.54, 35.57], [4.49, 6.27, 33.36], [4.93, 7.75, 31.14], [5.98, 6.61, 28.89], [4.43, 6.32, 26.76], [6.91, 9.43, 37.73], [0.81, 8.29, 35.57], [6.45, 8.02, 33.36], [6.89, 9.5, 31.16], [0.77, 8.37, 28.96], [6.46, 8.14, 26.77], [2.34, 8.56, 37.73], [3.42, 7.42, 35.57], [1.88, 7.15, 33.36], [2.31, 8.63, 31.14], [3.39, 7.48, 28.96], [1.85, 7.23, 26.87], [6.25, 2.42, 37.73], [0.15, 1.28, 35.57], [5.8, 1.01, 33.36], [6.24, 2.5, 31.16], [0.11, 1.35, 28.97], [5.79, 1.12, 26.78], [1.68, 1.55, 37.73], [2.76, 0.4, 35.57], [1.23, 0.14, 33.36], [1.66, 1.62, 31.15], [2.75, 0.48, 28.92], [1.2, 0.29, 26.81], [4.29, 0.67, 37.73], [5.38, 9.17, 35.57], [3.84, 8.9, 33.36], [4.28, 0.74, 31.15], [5.32, 9.25, 28.91], [3.81, 8.94, 26.75], [5.6, 5.05, 37.73], [6.68, 3.91, 35.57], [5.15, 3.64, 33.36], [5.58, 5.12, 31.13], [6.66, 3.97, 28.88], [5.1, 3.69, 26.76], [1.03, 4.18, 37.73], [2.11, 3.03, 35.57], [0.58, 2.77, 33.36], [1.0, 4.26, 31.15], [2.07, 3.08, 28.97], [0.53, 2.86, 26.57], [3.64, 3.3, 37.73], [4.72, 2.16, 35.57], [3.19, 1.89, 33.36], [3.62, 3.38, 31.15], [4.69, 2.23, 28.96], [3.19, 1.94, 26.55], [0.38, 6.8, 37.73], [1.46, 5.66, 35.57], [7.1, 5.39, 33.36], [0.36, 6.88, 31.16], [1.43, 5.71, 28.95], [7.09, 5.49, 26.75], [2.99, 5.93, 37.73], [4.07, 4.79, 35.57], [2.53, 4.52, 33.36], [2.97, 6.0, 31.15], [4.04, 4.83, 28.92], [2.5, 4.52, 26.8]], "largest_force_eV_per_A": 0.024}, "run_times": ["structure search with the learned potential PET-MAD and D3 (194 atoms): 720 s on 16 vCPUs (AMD EPYC).", "r²SCAN+rVV10 potentials and edges of a bulk crystal in our DFT code (16 atoms): 7 s on 16 vCPUs (AMD EPYC).", "HSE06 band edges of a bulk crystal in our DFT code (16 atoms): 11 s on 16 vCPUs (AMD EPYC).", "r²SCAN+rVV10 relaxation of a slab in our DFT code, 3 runs (66 to 194 atoms): 48 to 599 s each on 16 vCPUs (AMD EPYC, Intel Xeon).", "r²SCAN+rVV10 single point of a slab in our DFT code (194 atoms): 457 s on 60 vCPUs (Intel Xeon).", "r²SCAN+rVV10 single point of a slab in our DFT code, 2 runs (66 to 128 atoms): 77 to 109 s each on 16 vCPUs (AMD EPYC)."]}